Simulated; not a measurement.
{"material": "I4₁/a BaWO₄(001) on P2₁/c ZnAs₂(100)", "family": "junctions of semiconductors and insulators", "design": {"substrate": "ZnAs2", "film": "BaWO4", "fit": 1}, "method": "One abrupt interface between two stoichiometric slabs in vacuum, at 0 K, with the film strained to the substrate. Each crystal was relaxed beforehand in r²SCAN+rVV10 in VASP. The learned potential PET-MAD ranked its faces and endings, and with D3 chose the arrangement, and but for a ferromagnet set the film's thinning and inner displacements and each slab's far face, which DFT holds as they are. r²SCAN+rVV10 in our DFT code (PAW, 480 eV, dipole correction) relaxed up to 6 Å on each side of the interface, and the same atoms of each slab alone, for up to three pairs of endings. The values are those of the pair with the highest work of separation less what its two cuts cost in the potential. Band edges are those of the unstrained bulk crystals in HSE06, plus any spin–orbit shift from r²SCAN in VASP, lined up by the atoms' potentials in each slab's middle, and followed to the interface along any field there.", "check_against_measurements": {"summary": "The valence offsets were compared with published measurements on 103 pairs, whatever face was measured, and the conduction offsets on 40, many of them derived from measured gaps. They were 0.91 and 0.93 eV off (root mean square). Half of the valence offsets were within 0.38 eV, but 19 missed by over 1 eV, and the worst by 3.9 eV. Sorted afterwards, those with a face that is said to be made neutral by a partly filled plane, or with a warning of a field, did no better than predicting no change, and those with a gap of over 6 eV were about 1.2 eV off. The work and the dipole are unchecked. About a fifth of the library was added after this comparison: most of its magnets, ordered alloys and semimetals, every crystal of over 24 atoms, and those with Pr, Nd or a noble gas.", "properties": {"valence offset": {"bar": "missed, with a mean error in a change of 0.92 eV, against a bar of 0.35 and 1.76 for predicting no change", "least_change_taken_as_resolved": "0.95 eV"}, "conduction offset": {"bar": "missed, with a mean error in a change of 0.70 eV, against a bar of 0.35 and 1.42 for predicting no change", "least_change_taken_as_resolved": "0.95 eV"}}}, "known_limit": "Our DFT code often warns that a k-mesh, which is shifted off Γ, lacks the crystal's symmetry. For 107 bulk crystals with that warning, the HSE06 gaps were within 0.1 eV of VASP's. Its effect on the slabs is untested.", "warnings": ["Nothing tests whether the two crystals would react, or whether this interface could be grown. Other faces, endings or oxygen contents can give very different values."], "substrate": {"formula": "ZnAs2", "space_group": "P2_1/c", "lattice_lengths_A": [9.262, 7.651, 7.978], "face": "(100)", "cells_in_the_ending": 1, "outer_planes_before_relaxing": "Zn₂As₂, As₄ at 1.3 Å, Zn₂As₂ at 2.8 Å", "hse06_gap_eV": 0.88, "spin_orbit_coupling_included": true, "bare_ionisation_energy_eV": 4.61, "bare_electron_affinity_eV": 3.73}, "film": {"formula": "BaWO4", "space_group": "I4_1/a", "lattice_lengths_A": [5.609, 5.609, 12.56], "face": "(001)", "cells_in_the_ending": 1, "outer_planes_before_relaxing": "O₂, BaW at 1.0 Å, O₂ at 2.0 Å", "hse06_gap_eV": 6.22, "spin_orbit_coupling_included": true, "bare_ionisation_energy_eV": 7.9, "bare_electron_affinity_eV": 1.68}, "fit": "2 cells of BaWO₄(001) on 1 of ZnAs₂(100), with [1-10] along [010], in 61.0 Å² and 144 atoms; the film is strained by +0.6% and −3.5% in the plane and +0.7% along its normal", "values": {"valence_offset_eV": -4.49, "conduction_offset_eV": 0.85, "work_of_separation_J_per_m2": 0.53, "shortest_distance_across_A": 2.11, "interface_dipole_eV": -1.2, "alignment": "straddling (type I), with the lower conduction edge in ZnAs₂ and the higher valence edge in ZnAs₂"}, "standard_errors": {}, "definitions": {"valence_offset_eV": "The film's valence edge less the substrate's.", "conduction_offset_eV": "The film's conduction edge less the substrate's.", "work_of_separation_J_per_m2": "The energy to part the interface into two relaxed slabs, with the film still strained.", "shortest_distance_across_A": "The shortest distance between an atom of the substrate and one of the film.", "interface_dipole_eV": "How far joining raises the film's levels against the substrate's, from where a common vacuum level puts them."}, "search": ["the learned potential PET-MAD, with D3's dispersion, relaxed 32 placings, and has a work of separation of 0.61 J/m² for this one", "ZnAs₂ ends, before relaxing and in one cell of its face, in Zn₂As₂, As₄ at 1.3 Å, Zn₂As₂ at 2.8 Å", "BaWO₄ ends, before relaxing and in one cell of its face, in O₂, BaW at 1.0 Å, O₂ at 2.0 Å"], "other_endings": [], "bonding": "shortest distance across 2.11 Å (O–Zn, the film's atom first); contacts within 1.17 times their covalent radii and 0.7 Å of both atoms' shortest: O–Zn 3.3 per nm² at 2.11–2.12 Å, Ba–As 3.3 per nm² at 3.20–3.34 Å", "structure": {"cell_A": [[7.651, 0.0, 0.0], [0.0, 7.978, 0.0], [0.0, 0.0, 60.48]], "symbols": "Zn Zn As As As As As As Zn Zn As As As As Zn Zn As As As As As As Zn Zn Zn Zn As As As As As As Zn Zn As As As As Zn Zn As As As As As As Zn Zn Zn Zn As As As As As As Zn Zn As As As As Zn Zn As As As As As As Zn Zn O O Ba W O O O O Ba W O O O O Ba W O O O O Ba W O O O O Ba W O O O O Ba W O O O O Ba W O O O O Ba W O O O O Ba W O O O O Ba W O O O O Ba W O O O O Ba W O O", "substrate_atoms": 72, "positions_from_the_learned_potential_A": [[4.9, 4.98, 8.28], [6.58, 0.99, 8.27], [4.22, 0.97, 7.72], [7.25, 4.96, 7.73], [3.85, 2.94, 9.15], [7.62, 6.94, 9.15], [3.89, 7.01, 9.21], [7.59, 3.02, 9.2], [1.9, 6.97, 10.61], [1.92, 2.98, 10.61], [5.69, 3.0, 10.77], [5.79, 6.99, 10.77], [1.95, 4.98, 11.95], [1.87, 0.99, 11.95], [5.75, 1.01, 12.12], [5.72, 4.99, 12.12], [3.74, 1.01, 13.51], [0.09, 5.0, 13.51], [3.77, 4.97, 13.55], [0.06, 0.98, 13.55], [3.25, 6.99, 14.84], [0.57, 3.0, 14.84], [3.05, 2.98, 14.87], [0.77, 6.97, 14.87], [4.6, 6.98, 16.87], [6.88, 2.99, 16.87], [4.4, 2.98, 16.91], [7.08, 6.96, 16.91], [3.88, 4.99, 18.19], [7.59, 1.01, 18.19], [3.91, 0.97, 18.24], [7.57, 4.96, 18.24], [1.91, 0.99, 19.66], [1.92, 4.98, 19.66], [5.7, 4.98, 19.79], [5.77, 0.99, 19.79], [1.95, 6.98, 21.0], [1.88, 2.99, 21.0], [5.74, 2.99, 21.13], [5.73, 6.98, 21.13], [3.74, 3.01, 22.55], [0.09, 7.0, 22.55], [3.77, 6.97, 22.59], [0.06, 2.98, 22.59], [3.25, 1.01, 23.88], [0.57, 5.0, 23.88], [3.05, 4.98, 23.91], [0.77, 0.99, 23.91], [4.6, 1.0, 25.92], [6.88, 4.99, 25.92], [4.4, 4.97, 25.95], [7.08, 0.98, 25.95], [3.88, 6.99, 27.24], [7.59, 3.0, 27.24], [3.91, 2.97, 27.28], [7.57, 6.96, 27.28], [1.91, 2.97, 28.67], [1.92, 6.96, 28.67], [5.71, 6.99, 28.84], [5.77, 3.01, 28.84], [2.03, 0.98, 30.0], [1.8, 4.96, 30.0], [5.73, 5.0, 30.2], [5.73, 1.02, 30.19], [3.69, 5.0, 31.51], [0.13, 1.0, 31.5], [3.8, 0.99, 31.66], [0.02, 4.95, 31.66], [3.37, 3.05, 32.91], [0.44, 7.03, 32.89], [2.94, 6.92, 32.88], [0.91, 2.91, 32.85], [2.24, 4.35, 52.75], [6.71, 3.18, 52.76], [6.4, 5.77, 51.89], [2.57, 5.76, 51.74], [0.23, 1.41, 50.8], [1.1, 6.13, 50.78], [6.9, 4.13, 49.71], [2.08, 3.41, 49.71], [0.66, 7.76, 48.66], [0.66, 3.77, 48.69], [1.0, 5.2, 47.67], [0.33, 2.34, 47.68], [6.07, 4.34, 46.53], [2.91, 3.2, 46.53], [2.58, 5.77, 45.53], [6.4, 5.76, 45.51], [0.15, 5.43, 44.47], [1.17, 2.11, 44.47], [3.09, 4.11, 43.41], [5.89, 3.43, 43.41], [0.66, 3.77, 42.35], [0.66, 7.76, 42.37], [1.0, 1.21, 41.35], [0.33, 6.33, 41.35], [2.24, 4.34, 40.2], [6.74, 3.2, 40.2], [6.39, 5.76, 39.24], [2.57, 5.76, 39.2], [0.14, 1.37, 38.15], [1.16, 6.13, 38.17], [6.96, 4.14, 37.03], [2.17, 3.21, 37.01], [0.66, 7.82, 36.04], [0.78, 3.82, 36.08], [1.32, 5.28, 35.28], [0.39, 2.6, 34.81], [6.06, 0.37, 52.75], [2.88, 7.17, 52.76], [2.58, 1.78, 51.89], [6.4, 1.77, 51.74], [4.06, 5.4, 50.8], [4.92, 2.14, 50.78], [3.08, 0.14, 49.71], [5.9, 7.4, 49.71], [4.49, 3.77, 48.66], [4.49, 7.76, 48.69], [4.82, 1.21, 47.67], [4.15, 6.33, 47.68], [2.24, 0.35, 46.53], [6.74, 7.19, 46.53], [6.4, 1.78, 45.53], [2.58, 1.77, 45.51], [3.98, 1.44, 44.47], [5.0, 6.1, 44.47], [6.91, 0.12, 43.41], [2.06, 7.42, 43.41], [4.49, 7.76, 42.35], [4.49, 3.77, 42.37], [4.82, 5.2, 41.35], [4.15, 2.34, 41.35], [6.07, 0.35, 40.2], [2.91, 7.19, 40.2], [2.59, 1.76, 39.26], [6.4, 1.78, 39.2], [3.96, 5.37, 38.16], [5.01, 2.15, 38.16], [3.13, 0.23, 36.96], [5.87, 7.0, 36.76], [4.55, 3.86, 35.99], [4.52, 7.82, 35.92], [5.17, 1.32, 35.22], [3.9, 6.73, 34.64]], "relaxed_positions_A": [[4.9, 4.98, 8.28], [6.58, 0.99, 8.27], [4.22, 0.97, 7.72], [7.25, 4.96, 7.73], [3.85, 2.94, 9.15], [7.62, 6.94, 9.15], [3.89, 7.01, 9.21], [7.59, 3.02, 9.2], [1.9, 6.97, 10.61], [1.92, 2.98, 10.61], [5.69, 3.0, 10.77], [5.79, 6.99, 10.77], [1.95, 4.98, 11.95], [1.87, 0.99, 11.95], [5.75, 1.01, 12.12], [5.72, 4.99, 12.12], [3.74, 1.01, 13.51], [0.09, 5.0, 13.51], [3.77, 4.97, 13.55], [0.06, 0.98, 13.55], [3.25, 6.99, 14.84], [0.57, 3.0, 14.84], [3.05, 2.98, 14.87], [0.77, 6.97, 14.87], [4.6, 6.98, 16.87], [6.88, 2.99, 16.87], [4.4, 2.98, 16.91], [7.08, 6.96, 16.91], [3.88, 4.99, 18.19], [7.59, 1.01, 18.19], [3.91, 0.97, 18.24], [7.57, 4.96, 18.24], [1.91, 0.99, 19.66], [1.92, 4.98, 19.66], [5.7, 4.98, 19.79], [5.77, 0.99, 19.79], [1.95, 6.98, 21.0], [1.88, 2.99, 21.0], [5.74, 2.99, 21.13], [5.73, 6.98, 21.13], [3.74, 3.01, 22.55], [0.09, 7.0, 22.55], [3.77, 6.97, 22.59], [0.06, 2.98, 22.59], [3.25, 1.01, 23.88], [0.57, 5.0, 23.88], [3.05, 4.98, 23.91], [0.77, 0.99, 23.91], [4.6, 1.0, 25.92], [6.88, 4.99, 25.92], [4.4, 4.97, 25.95], [7.08, 0.98, 25.95], [3.88, 6.99, 27.24], [7.59, 3.0, 27.24], [3.91, 2.97, 27.28], [7.57, 6.96, 27.28], [1.91, 2.96, 28.7], [1.92, 6.96, 28.71], [5.7, 6.98, 28.83], [5.77, 2.99, 28.82], [2.02, 0.98, 30.06], [1.81, 4.96, 30.04], [5.73, 4.99, 30.17], [5.72, 1.0, 30.16], [3.7, 4.97, 31.56], [0.09, 0.98, 31.53], [3.81, 0.99, 31.7], [0.02, 4.96, 31.67], [3.34, 3.03, 32.97], [0.43, 7.0, 32.93], [2.94, 6.92, 32.88], [0.88, 2.91, 32.84], [2.29, 4.42, 52.74], [6.76, 3.25, 52.74], [6.45, 5.83, 51.88], [2.62, 5.83, 51.73], [0.28, 1.47, 50.78], [1.15, 6.19, 50.77], [6.95, 4.2, 49.7], [2.13, 3.47, 49.7], [0.71, 7.82, 48.65], [0.71, 3.83, 48.68], [1.05, 5.26, 47.66], [0.38, 2.41, 47.67], [6.12, 4.4, 46.52], [2.96, 3.26, 46.51], [2.63, 5.83, 45.52], [6.45, 5.83, 45.5], [0.21, 5.49, 44.46], [1.22, 2.18, 44.46], [3.14, 4.17, 43.4], [5.94, 3.5, 43.39], [0.71, 3.83, 42.33], [0.71, 7.82, 42.35], [1.05, 1.27, 41.34], [0.38, 6.39, 41.34], [2.29, 4.4, 40.19], [6.79, 3.26, 40.19], [6.44, 5.82, 39.19], [2.62, 5.82, 39.18], [0.2, 1.42, 38.15], [1.21, 6.18, 38.16], [7.0, 4.14, 37.12], [2.25, 3.27, 37.01], [0.72, 7.89, 35.99], [0.8, 3.85, 36.12], [1.26, 5.33, 35.31], [0.37, 2.63, 34.87], [6.11, 0.43, 52.74], [2.94, 7.23, 52.74], [2.63, 1.84, 51.88], [6.45, 1.84, 51.73], [4.11, 5.46, 50.78], [4.97, 2.21, 50.77], [3.13, 0.21, 49.7], [5.95, 7.46, 49.7], [4.54, 3.84, 48.65], [4.54, 7.82, 48.68], [4.88, 1.27, 47.66], [4.2, 6.39, 47.67], [2.29, 0.41, 46.52], [6.79, 7.25, 46.51], [6.45, 1.84, 45.52], [2.63, 1.84, 45.5], [4.03, 1.5, 44.46], [5.05, 6.16, 44.46], [6.96, 0.18, 43.4], [2.12, 7.49, 43.39], [4.54, 7.82, 42.33], [4.54, 3.83, 42.35], [4.88, 5.26, 41.34], [4.2, 2.41, 41.34], [6.12, 0.41, 40.19], [2.96, 7.25, 40.19], [2.65, 1.82, 39.21], [6.46, 1.84, 39.18], [4.01, 5.42, 38.14], [5.06, 2.18, 38.15], [3.16, 0.22, 37.07], [5.95, 7.1, 36.82], [4.62, 3.91, 35.93], [4.54, 7.84, 35.99], [5.1, 1.35, 35.25], [3.92, 6.72, 34.74]], "largest_force_eV_per_A": 0.052}, "run_times": ["structure search with the learned potential PET-MAD and D3 (144 atoms): 269 s on 16 vCPUs (AMD EPYC).", "r²SCAN+rVV10 potentials and edges of a bulk crystal in our DFT code, 2 runs (12 to 24 atoms): 6 to 14 s each on 16 vCPUs (AMD EPYC).", "HSE06 band edges of a bulk crystal in our DFT code (24 atoms): 10 s on 60 vCPUs (AMD EPYC).", "HSE06 band edges of a bulk crystal in our DFT code (12 atoms): 25 s on 16 vCPUs (Intel Xeon).", "r²SCAN+rVV10 relaxation of a slab in our DFT code, 3 runs (72 to 144 atoms): 57 to 432 s each on 16 vCPUs (AMD EPYC, Intel Xeon).", "r²SCAN+rVV10 single point of a slab in our DFT code, 3 runs (72 to 144 atoms): 60 to 315 s each on 16 vCPUs (AMD EPYC, Intel Xeon)."]}